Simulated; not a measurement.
{"formula": "Sr3Zn2In", "space_group": "Cmmm", "property": "plasma frequency and Fermi velocity", "method": {"name": "r²SCAN", "program": "The DFT code and BoltzTraP2 26.3.1", "known_error": "In our tests on 28 metals, its plasma frequencies missed the measured ones by 13% in the median and were mostly too high, most of all in the magnets Fe and FeSn, at 1.7 and 2.6 times the measured."}, "notes": ["BoltzTraP2 interpolated the bands from 489 irreducible k-points. The sums over the Fermi surface are at 300 K, without spin–orbit coupling. The plasma frequency is Drude's, unscreened. All electrons are taken to have one mean free path λ, which isn't calculated. Correlations that make electrons heavier are left out."], "values": {"plasma_frequency_eV": 4.49, "rms_fermi_velocity_1e5_m_per_s": 6.01, "resistivity_times_mean_free_path_1e-16_ohm_m2": 16.0, "lowest_plasma_frequency_eV": 4.22, "highest_plasma_frequency_eV": 4.89, "resistivity_times_mean_free_path_along_best_axis_1e-16_ohm_m2": 13.7, "resistivity_times_mean_free_path_along_worst_axis_1e-16_ohm_m2": 17.8}, "structure": {"cell": {"a": 5.571, "b": 16.695, "c": 3.979}, "sites": [["Sr", "2a", 0, 0, 0], ["Sr", "4i", 0, 0.329, 0], ["Zn", "4j", 0, 0.1623, 0.5], ["In", "2c", 0.5, 0, 0.5]], "relaxed_in": "r²SCAN", "starting_structure": "a guess, made by putting other elements into a known structure and scaling its cell"}, "ground_state": {"method": "r²SCAN", "program": "dft", "energy_above_hull_meV_per_atom": 48, "magnetic_order": "none"}, "notes_on_the_results": {"notes": ["The plasma frequency is 4.89 eV along c, 4.32 along b and 4.22 along a, with a root mean square of 4.49. On their own k-mesh, these sums have 0.66 states per eV and atom at the Fermi level.", "The resistivity times λ is 13.7 × 10⁻¹⁶ Ω m² along c, 17.0 along b and 17.8 along a, with a harmonic mean of 16.0."]}, "run_times": {"this_property": ["r²SCAN single point with band energies (6 atoms, 240 k-points, bands at 79 k-points): 17 s on 4 vCPUs (Intel Xeon).", "r²SCAN single point with band energies, 4 runs (6 atoms, 240 k-points): from 5 s (bands at 198 k-points) to 8 s (bands at 320 k-points) on 16 vCPUs (AMD EPYC), summing to 27 s.", "BoltzTraP2, band interpolation and Boltzmann transport, 3 runs (6 atoms, 6 bands): from 7 s (198 irreducible k-points) to 9 s (489 irreducible k-points) on 4 vCPUs (AMD EPYC), summing to 24 s.", "Together these used 9.9 vCPU-minutes."]}}